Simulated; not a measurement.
{"formula": "Bi2CrSe4", "space_group": "C2/m", "property": "plasma frequency and Fermi velocity", "method": {"name": "r²SCAN+rVV10", "program": "The DFT code and BoltzTraP2 26.3.1", "known_error": "In our tests on 28 metals, its plasma frequencies missed the measured ones by 13% in the median and were mostly too high, most of all in the magnets Fe and FeSn, at 1.7 and 2.6 times the measured."}, "notes": ["BoltzTraP2 interpolated the bands from 464 irreducible k-points. The sums over the Fermi surface are at 300 K, without spin–orbit coupling. The plasma frequency is Drude's, unscreened. All electrons are taken to have one mean free path λ, which isn't calculated. Correlations that make electrons heavier are left out.", "These are the figures of the magnetic order that is given, and can change much with that order.", "The remaining notes are on the crystal's structure and ground state.", "Without a U, r²SCAN+rVV10 can turn an insulating sulfide or selenide with moments into a metal, as r²SCAN did GaV₄S₈ in our tests, though most such metals had no gap in HSE06 either.", "r²SCAN+rVV10 can give a metal moments that are too large, or that the real one lacks, and can choose the wrong order."], "caution": "Some of these results are doubtful; see the notes after them.", "values": {"plasma_frequency_eV": 1.23, "rms_fermi_velocity_1e5_m_per_s": 3.24, "resistivity_times_mean_free_path_1e-16_ohm_m2": 110, "lowest_plasma_frequency_eV": 0.82, "highest_plasma_frequency_eV": 1.49, "resistivity_times_mean_free_path_along_best_axis_1e-16_ohm_m2": 84.0, "resistivity_times_mean_free_path_along_worst_axis_1e-16_ohm_m2": 215, "spin_polarisation_of_current_percent": 100}, "structure": {"cell": {"a": 13.061, "b": 4.071, "c": 15.099, "beta": 115.62}, "sites": [["Bi", "4i", 0.2178, 0, 0.3714], ["Bi", "4i", 0.3488, 0, 0.141], ["Cr", "2a", 0, 0, 0], ["Cr", "2c", 0, 0, 0.5], ["Se", "4i", 0.0137, 0, 0.1723], ["Se", "4i", 0.1617, 0, 0.6755], ["Se", "4i", 0.346, 0, 0.9568], ["Se", "4i", 0.4049, 0, 0.5576]], "relaxed_in": "r²SCAN+rVV10", "starting_structure": "a guess, made by putting other elements into another crystal's structure, and relaxing or resizing it with learned potentials"}, "ground_state": {"method": "r²SCAN+rVV10", "program": "dft", "energy_above_hull_meV_per_atom": 59, "magnetic_order": "ferromagnetic"}, "notes_on_the_results": {"notes": ["The plasma frequency is 1.49 eV along b, 1.29 at 3° from a and 0.82 at 3° from the normal to the ab plane, with a root mean square of 1.23.", "The resistivity times λ is 84.0 × 10⁻¹⁶ Ω m² along b, 92.7 at 2° from a and 215 at 2° from the normal to the ab plane, with a harmonic mean of 110.", "The mean plasma frequency is 1.23 eV for the majority spin and 0.00 eV for the minority spin, which add in squares. In these sums the two spins have 0.14 and 0.00 states per eV and atom. With one relaxation time, the current's spin polarisation is 100%, in favour of the majority spin.", "In this method it has few carriers, whose number rests on a slight overlap of the bands, so these figures are only rough.", "The remaining notes are on the crystal's structure and ground state.", "Spin–orbit coupling takes the ground state's density of states at the Fermi level from 0.15 to 0.23 per eV per atom."]}, "run_times": {"this_property": ["r²SCAN+rVV10 single point with band energies, 5 runs (14 atoms, 320 k-points, spin-polarised): from 52 s (bands at 62 k-points) to 1.9 min (bands at 320 k-points) on 16 vCPUs (AMD EPYC), summing to 7.3 min.", "BoltzTraP2, band interpolation and Boltzmann transport, 3 runs (14 atoms): from 2 s (6 bands, 62 irreducible k-points) to 5 s (6 bands, 464 irreducible k-points) on 4 vCPUs (AMD EPYC), summing to 9 s.", "Together these used 1.9 vCPU-hours."]}}